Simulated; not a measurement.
{"formula": "MnV4S8", "space_group": "P6_3/mmc", "property": "magnetic ground state among collinear orders", "method": {"name": "r²SCAN", "program": "dft", "known_error": "On insulators without a U in our tests, it told rightly whether a magnet has a net moment or is an antiferromagnet in 124 of 135, missed measured ordered moments by 0.4 μB on average, and gave an order to 9 of 22 that really have none. Its competing phases and elements may have used any of our builds. Put on one zero, their energies agreed within 0.13 meV per atom in nine of ten, but about one magnetic run in fifty ended in another state."}, "notes": ["The moments are spins alone, and a site's is that within a sphere whose radius is about 0.4 of its atom's shortest bond.", "A label such as V1 counts that element's sites, in the structure's order."], "caution": "Some of these results are doubtful; see the notes after them.", "structure": {"cell": {"a": 6.437, "c": 12.423}, "sites": [["Mn", "2a", 0, 0, 0], ["V", "2b", 0, 0, 0.25], ["V", "6h", 0.4935, 0.987, 0.25], ["S", "4f", "1/3", "2/3", 0.1295], ["S", "12k", 0.1682, 0.3364, 0.6327]], "relaxed_in": "r²SCAN", "starting_structure": "a guess, made by putting other elements into another crystal's structure, and relaxing or resizing it with learned potentials"}, "values": {"magnetic_order": "antiferromagnetic", "kind_of_order_is_decided_in_this_method": true, "net_moment_μB_per_formula_unit": 0.0, "site_moments_μB": {"Mn": [4.11, -4.11], "V1": [0.86, -0.86], "V2": [0.84, -0.84, 0.13, -0.13], "S1": [0.06, -0.06], "S2": [0.05, -0.05, 0.0]}, "list_of_orders": [{"order": "the ground state's order (spins opposed in none of the Mn–Mn pairs at 6.17 Å and 2/3 at 6.41 Å)", "energy_meV_per_magnetic_atom": -6.7}, {"order": "parallel spins on Mn with V1 and V2 opposed", "energy_meV_per_magnetic_atom": -6.7}, {"order": "parallel spins on Mn with V1 and V2 opposed (0.4 to 0.7 μB on only 3/4 of the V)", "energy_meV_per_magnetic_atom": -3.3}, {"order": "parallel spins on Mn with V1 and V2 opposed (0.2 to 0.7 μB on V)", "energy_meV_per_magnetic_atom": -3.2}, {"order": "parallel spins on Mn with V1 opposed (0.2 to 0.6 μB on V)", "energy_meV_per_magnetic_atom": 0}, {"order": "spins opposed in all of the Mn–Mn pairs at 6.17 Å and 2/3 at 6.41 Å", "energy_meV_per_magnetic_atom": 8.2}]}, "ground_state": {"method": "r²SCAN", "program": "dft", "energy_above_hull_meV_per_atom": 28}, "notes_on_the_results": {"notes": ["By their coarse meshes of k-points, the list's energies can be several meV off.", "Another structure of this formula, one built by analogy in space group P-1, lies 28 meV per atom below the crystal.", "Spins are opposed in all of the Mn–V1 pairs at 3.11 Å and in half of the V1–V2 pairs at 3.22 Å.", "This is the lowest state found from 78 collinear starts. The list's distances and energies, per magnetic atom, are from rougher runs with fewer k-points, on the structure relaxed from parallel spins. With the two compared states relaxed and with the full k-points, this state lies 2.6 meV per magnetic atom below the state whose large Mn spins are parallel. The list leaves out further states, from +3.9 up. The atoms that count as magnetic here are all of the Mn and 3/4 of the V.", "The starting structure's symmetry leaves electrons in a partly filled degenerate level, which this order's lower symmetry splits. Parallel spins weren't found with the same distortion, so the small difference between the two may hold more than a coupling of the spins.", "In its magnetic order, a distortion shifts atoms by up to 0.05 Å, which is averaged out in the structure that is given.", "Calculated moments can open a gap as narrow as this crystal's in one that is really a metal, as r²SCAN's do in TaSe₂, though a real gap may also be wider."]}}